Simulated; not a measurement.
{"property": "segregation of a dopant, solute or vacancy to a planar fault", "host": "AlN", "host_structure": "wurtzite", "fault": "prismatic stacking fault on (1 1 -2 0), with a shift of 1/2[1 -1 0 1]", "guest": "Zn on a site of Al, at a charge of −1", "series": ["Guests on sites of Al at the prismatic stacking fault on (1 1 -2 0), with a shift of 1/2[1 -1 0 1] in wurtzite AlN"], "definition": "A segregation energy is that of the cell with the guest at a site, less that with it at the reference, 11.8 Å from the fault's middle. A negative one means that the fault binds the guest. The cell has a uniform background of opposite charge, and no free carriers. The record is for this charge alone, which needn't be the stable one.", "method": "r²SCAN, with plane waves and PAW, in a fixed periodic cell of 240 sites, in which the faults lie 23 Å apart and the guest 10.0 Å from its images. The learned potential PET-MAD, which knows no charge, relaxed 24 starts, with the guest or its neighbours pushed off each site. r²SCAN relaxed every atom, from each ideal site, shaken and without symmetry. The plane waves faded out smoothly about a cutoff of 510 eV, with Gaussian smearing of 0.01 eV, and energies are taken to zero width. The k-mesh was 2×2×1, shifted off Γ. The DFT code's search for lower electronic states ran on each final structure, and included magnetic ones. HSE06 and PBEsol repeated the main sites as single points on r²SCAN's structures, at 480 and 480 eV. The structures were scaled by 1.002 for PBEsol, which brings the pure host to that functional's own volume. There is no spin–orbit coupling, and no vibration or temperature. Neighbours are listed out to 2.30 Å, or to 1.22 times the nearest one's distance if that is more.", "known_errors": "No segregation energy has been checked against a measurement. Wider or longer cells moved ten guests' energies by 0.003 eV (3%) on average, and at most by 0.019. A search with about three times the starts, and harder shakes, changed one of 32 cases drawn at random by over 0.01 eV: an interstitial H, by 0.08. None of those guests had a lone pair.", "segregation_energy_on_the_site_nearest_the_fault's_middle_eV": {"r2SCAN": -0.274, "HSE06": -0.255, "PBEsol": -0.243}, "agreement": "The methods agree on the sign. They span 0.031, or 12% of their mean size.", "sites": [{"height_ang": -0.9, "segregation_energy_eV": {"r2SCAN": -0.274, "HSE06": -0.255, "PBEsol": -0.243}, "r2SCAN": {"without_the_guest": {"neighbours_ang": "1 N at 1.863, 2 N at 1.898, 1 N at 1.947", "bader_charge_e": 2.49}, "neighbours_ang": "1 N at 1.956, 1 N at 2.017, 1 N at 2.026, 1 N at 2.212", "move_off_the_site_ang": 0.09, "bader_charge_e": 1.07, "gap_on_a_mesh_that_misses_the_band_edges_eV": 4.48}}, {"height_ang": -2.42, "segregation_energy_eV": {"r2SCAN": 0.234, "HSE06": 0.233, "PBEsol": 0.207}, "r2SCAN": {"without_the_guest": {"neighbours_ang": "1 N at 1.845, 1 N at 1.879, 2 N at 1.895", "bader_charge_e": 2.5}, "neighbours_ang": "1 N at 1.957, 1 N at 2.003, 1 N at 2.012, 1 N at 2.026", "move_off_the_site_ang": 0.03, "bader_charge_e": 1.1, "gap_on_a_mesh_that_misses_the_band_edges_eV": 4.46}}, {"height_ang": -3.98, "segregation_energy_eV": {"r2SCAN": -0.013}, "r2SCAN": {"without_the_guest": {"neighbours_ang": "3 N at 1.889, 1 N at 1.899", "bader_charge_e": 2.5}, "neighbours_ang": "1 N at 2.013, 2 N at 2.020, 1 N at 2.024", "move_off_the_site_ang": 0.01, "bader_charge_e": 1.1, "gap_on_a_mesh_that_misses_the_band_edges_eV": 4.62}}, {"height_ang": -5.53, "segregation_energy_eV": {"r2SCAN": 0.011}, "r2SCAN": {"without_the_guest": {"neighbours_ang": "3 N at 1.888, 1 N at 1.900", "bader_charge_e": 2.5}, "neighbours_ang": "3 N at 2.016, 1 N at 2.026", "move_off_the_site_ang": 0.01, "bader_charge_e": 1.1, "gap_on_a_mesh_that_misses_the_band_edges_eV": 4.56}}, {"height_ang": -10.19, "segregation_energy_eV": {"r2SCAN": -0.001}, "r2SCAN": {"without_the_guest": {"neighbours_ang": "3 N at 1.888, 1 N at 1.900", "bader_charge_e": 2.5}, "neighbours_ang": "3 N at 2.016, 1 N at 2.026", "move_off_the_site_ang": 0.01, "bader_charge_e": 1.1, "gap_on_a_mesh_that_misses_the_band_edges_eV": 4.44}}, {"height_ang": 11.75, "role": "the reference", "stands_at_eV": 0.0, "r2SCAN": {"without_the_guest": {"neighbours_ang": "3 N at 1.888, 1 N at 1.900", "bader_charge_e": 2.5}, "neighbours_ang": "3 N at 2.016, 1 N at 2.026", "move_off_the_site_ang": 0.01, "bader_charge_e": 1.1, "gap_on_a_mesh_that_misses_the_band_edges_eV": 4.43}}], "clean_fault_r2SCAN": {"energy_mJ_per_m2": 1136, "expansion_along_the_normal_ang": 0.19, "volume_for_each_site_ang3": 10.49}, "perfect_crystal_r2SCAN": {"space_group": "P6_3mc (186)", "unstrained_cell_to_which_the_indices_refer": {"a_ang": 3.107, "b_ang": 3.107, "c_ang": 4.979, "alpha": 90.0, "beta": 90.0, "gamma": 120.0}, "bulk_modulus_at_fixed_shape_and_sites_GPa": 211, "unstrained_gap_eV": 4.91}, "structures_r2SCAN": {"about": "The atoms are those nearest the guest, in Å from it, with z along the fault's normal.", "cell_ang": [[9.958, 0.0, 0.0], [0.0, 10.763, 0.0], [-2.489, 0.0, 23.493]], "at_a_height_of_-0.9_ang": ["Zn 0.000 0.000 0.000", "N 0.647 0.857 -1.635", "N 0.659 -0.075 1.905", "N -2.026 -0.006 0.008", "N 0.663 -2.110 0.062", "Al 0.029 -1.857 1.783", "Al 0.019 2.582 -1.534", "Al 2.499 0.826 -1.517", "Al -2.491 0.837 -1.524", "Al -2.480 -0.088 1.805", "Al 0.013 -0.091 -3.079", "Al -2.470 -1.855 0.002", "Al 2.514 -0.102 1.808", "N 3.117 -0.034 0.000", "Al 2.506 -1.899 0.015", "Al 0.023 -2.798 -1.489", "N -1.878 -1.937 1.809", "Al 0.017 0.816 3.342"], "at_the_reference": ["Zn 0.000 0.000 0.000", "N 0.646 -1.909 0.000", "N 0.645 0.953 1.656", "N 0.645 0.953 -1.657", "N -2.026 -0.001 0.000", "Al -2.482 0.894 1.548", "Al -2.482 0.894 -1.549", "Al -2.481 -1.790 0.000", "Al 2.499 0.898 1.554", "Al 2.499 0.898 -1.555", "Al 2.500 -1.796 0.000", "Al 0.019 0.007 -3.104", "Al 0.021 2.684 -1.560", "Al 0.019 0.007 3.104", "Al 0.021 2.684 1.560", "Al 0.020 -2.694 -1.544", "Al 0.020 -2.694 1.543", "N 3.107 0.000 0.000"]}, "run_times": ["r²SCAN relaxation of the perfect crystal, in the DFT code (4 atoms): 10 s on 8 vCPUs (AMD EPYC).", "a search of a boundary's structures on the learned potential PET-MAD (60 atoms): 63 s on 16 vCPUs (AMD EPYC).", "r²SCAN relaxation of a fault, with single points of it and of the perfect crystal, in the DFT code (60 atoms): 410 s on 16 vCPUs (AMD EPYC).", "a search of a guest's sites and forms on the learned potential PET-MAD (240 atoms): 93 s on 16 vCPUs (Intel Xeon).", "r²SCAN runs of the wide cell without a guest, in the DFT code, 2 runs (240 atoms): 12 to 88 s each on 16 vCPUs (AMD EPYC).", "r²SCAN relaxation and single point of a guest at one site, in the DFT code, 6 runs (240 atoms): 188 to 531 s each on 16 vCPUs (AMD EPYC, Intel Xeon).", "HSE06 single points on r²SCAN's structures, in the DFT code (240 atoms): 1,771 s on 32 vCPUs (AMD EPYC 9755).", "PBEsol search for the perfect crystal's volume, in the DFT code (4 atoms): 4 s on 8 vCPUs (AMD EPYC).", "PBEsol single points on r²SCAN's structures, in the DFT code, 3 runs (240 atoms): 123 to 181 s each on 16 vCPUs (Intel Xeon, Intel Xeon 6975P-C)."]}